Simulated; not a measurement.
{"reaction": "NbCp(CO)3 + N2H4 → Nb(NH2)2Cp(CO)3", "what": "Oxidative addition in the gas: the metal inserts into the N–NH2 bond of N2H4.", "abbreviations": {"Cp": "cyclopentadienyl, C5H5"}, "about": "One reaction of two uncharged molecules in the gas. The first is a precursor for atomic layer or chemical vapour deposition, a fragment of one or the product of its earlier exchanges, and the other a co-reactant, etchant, by-product or radical that it may meet. Such reactions run where doses overlap, and are only analogues of those on a surface. The reaction was listed by rule, so the same pair may react faster in another way, and its molecules may never have been made. Each is taken as a monomer, though some, such as BH3 and many of Al's, dimerise. Formulas show which atoms are joined, and no multiple bonds.", "method": {"program": "PySCF 2.15.1, in Gaussian basis sets with density fitting. Elements beyond Kr have scalar-relativistic core potentials, and lighter ones no relativity.", "search": "The learned potential OrbMol-v2 searched each molecule's shapes, conformers and spins. It sought the path from random guesses with the bonds half made, and by drawing the free molecules together, and followed each saddle down on both sides. Isomers of one complex are taken to interconvert freely.", "structures": "The lowest few forms of each molecule and the lowest path's saddles were relaxed in ωB97X-D3(BJ), in def2-TZVP with def2-SVP on C and H. So were that path's intermediates, and the reactants' complex and the deepest one where the potential binds them by over 34 kJ/mol, in one whole spin. That functional also gave the harmonic vibrations (by finite differences), the dipoles, the Mayer bond orders and the Hirshfeld charges, whose free atoms are spherical, spin-restricted Hartree–Fock ones.", "energies": "Single points on those structures in def2-TZVPD, with no counterpoise correction. ωB97M-V is the main method, and each molecule has the spin that is lowest in it. Open shells are unrestricted, and so is a singlet saddle, pair's complex or molecule with a partly filled d shell, where ωB97X-D3(BJ) finds that lower. Those states were tested for stability only in that functional, from which the others start. The d⁰ molecules of Cr, Ru and Os were tested too, unless a doubt says otherwise, but are taken as open shells only where all four functionals prefer that by 8 kJ/mol or more, since exact exchange favours it. Other singlet molecules are restricted and untested. r²SCAN has no exact exchange, and usually puts barriers too low. Spin–orbit coupling is left out, but for the levels of free O, OH and halogen atoms, which are from separate first-order PBE0 runs in our DFT code.", "thermal_terms": "Ideal gases at 1 bar, of rigid rotors with unscaled harmonic vibrations, each in one conformer. The entropy of modes under about 100 cm⁻¹ is damped by Grimme's formula. All the methods share these terms."}, "known_errors": ["Against measurements on small molecules, ωB97M-V missed three of our five marks. Its reaction enthalpies are off by 7 kJ/mol on average (8%) in 27 cases with no transition metal, which passed, and by 20 (24%) in 14 with one, which missed. Its 16 rates of abstraction are off threefold on average, which passed. Its 12 other rates are off twentyfold, and their changes between like cases by 106%, which missed. The worst are its only two of transition metals: Ti(NMe2)4 with NH3 is ten million times too slow, for no known reason, and Fe(CO)4 with H2, which changes spin, 20,000 times too fast. Its 20 activation energies are off by 7 kJ/mol (42%), which missed. In that order CCSD(T), which lacks that Ti case, is off by 6%, 16%, elevenfold, eightfold and 21%. Four more cases have no calculated rate. Nearly all the rates are of silanes and germanes, and none is of Mo, W, Ru, Rh or Ir, nor of an exchange between centres, a silylation, an addition to an oxo or a transfer of O.", "In 47 random cases with a rate, most of them small, a separate search from other random starts gave one over ten times higher in 1 (2%), by 300,000 times, and over ten times lower in 2.", "DFT refines only the potential's lowest saddle for a stage, unless that fails. "], "molecules": {"NbCp(CO)3": {"spin": "singlet", "other_spins_over_it_kJ_mol": {"triplet": {"ωB97M-V": 7.8, "PW6B95-D3(BJ)": 19.2, "PBE0-D3(BJ)": 12.1, "r²SCAN-D4": 11.9}}, "charges_e": ["Nb +0.40"], "dipole_D": 3.95, "symmetry_number": 1}, "N2H4": {"spin": "singlet", "reacting_bonds": ["N–N 1.42 Å, order 1.08"], "charges_e": ["N -0.23"], "dipole_D": 2.04, "symmetry_number": 2}, "Nb(NH2)2Cp(CO)3": {"spin": "singlet", "reacting_bonds": ["Nb–N 2.08 Å, order 0.99", "Nb–N 2.10 Å, order 1.04"], "charges_e": ["Nb +0.52"], "dipole_D": 1.33, "symmetry_number": 1}}, "the_parted_bond_in_the_product": "N–N 2.73 Å, order 0.00", "reaction_enthalpy_at_298_K_kJ_mol": {"ωB97M-V": -214.3, "PW6B95-D3(BJ)": -200.2, "PBE0-D3(BJ)": -184.6, "r²SCAN-D4": -202.3, "range": "29.7 kJ/mol, 15% of their mean size", "signs": "agree"}, "of_which_zero_point_kJ_mol": -7.2, "reaction_entropy_at_298_K_J_mol_K": -161.3, "ωB97M-V_reaction_free_energy_at_1_bar_kJ_mol": {"100 °C": -154.2, "200 °C": -138.9, "300 °C": -124.2, "400 °C": -110.0}, "doubts": ["A single product has to lose its energy in collisions, so at a reactor's low pressure the rate can be far lower, or the product may fall apart in another way.", "Some of these results are doubtful; see the notes after them."], "notes_on_the_results": {"doubts": ["DFT didn't confirm the potential's lowest saddle for a stage of the singlet path, so the one given is from its next, which was up to 39 kJ/mol higher."]}, "run_times": ["search over shapes, conformers and spins, with the learned potential OrbMol-v2, 3 runs (6 to 23 atoms): 16 to 246 s each on 4 vCPUs (AMD EPYC).", "ωB97X-D3(BJ) relaxations and vibrations, and single points in four functionals, in PySCF, 2 runs (17 to 23 atoms): 5,042 to 7,930 s each on 16 vCPUs (AMD EPYC).", "ωB97X-D3(BJ) relaxations and vibrations, and single points in four functionals, in PySCF (6 atoms): 35 s on 4 vCPUs (AMD EPYC).", "search for a reaction's path, with the learned potential OrbMol-v2, 3 runs (23 atoms): 994 to 1,431 s each on 16 vCPUs (AMD EPYC).", "ωB97X-D3(BJ) saddle search and vibrations, and single points in four functionals, in PySCF (23 atoms): 46,346 s on 16 vCPUs (AMD EPYC).", "ωB97X-D3(BJ) relaxation of a complex, its vibrations, and single points in four functionals, in PySCF (23 atoms): 4,205 s on 16 vCPUs (AMD EPYC)."]}